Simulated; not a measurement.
{"material": "C2/m Ni₃Sn₄(100) on R-3c Ga₂O₃(01-12)", "family": "metals on semiconductors and insulators", "design": {"substrate": "Ga2O3 R-3c", "film": "Ni3Sn4", "fit": 1}, "method": "One abrupt interface between two stoichiometric slabs in vacuum, at 0 K, with the film strained to the substrate. Indices are on the axes of each space group's standard setting. Each crystal was relaxed beforehand in r²SCAN+rVV10 in VASP. The learned potential PET-MAD ranked its faces and endings, and with D3 chose the arrangement, and but for magnetic metals and some other magnets set the film's thinning and inner displacements and each slab's far face, which DFT holds as they are. r²SCAN+rVV10 in our DFT code (PAW, 480 eV, dipole correction) relaxed up to 6 Å on each side of the interface, and the same atoms of each slab alone, for up to three pairs of endings. The values are those of the pair with the highest work of separation less the cost of its two cuts, which is the potential's less what the bare slabs gain in DFT. That pair's bare film is then compared, by its shape, with a table, made once beforehand, of the substrates that this library's calculations relaxed for the same cut of its face. Here the most like of them lies clearly above the lowest in a cell that tiles this one, of those with no more paired anions. So the film is also started from that lowest slab, strained to fit, and relaxed and run in the same way as the search's. It ends 0.46 J/m² lower, so the work of separation, the film's bare levels and the dipole are that film's. Band edges are those of the unstrained bulk crystals in HSE06, plus any spin–orbit shift, lined up by the atoms' potentials in each slab's middle, and followed to the interface along any field there. The spin–orbit shifts of Ga₂O₃ are from r²SCAN in VASP.", "check_against_measurements": {"summary": "The barriers were compared with published measurements on 249 pairs, whatever face was measured and with a pair's two barriers related by its measured gap, and were 0.45 eV off for electrons and 0.53 for holes (root mean square), with the largest misses on wide gaps. Their differences between two substrates under one metal beat predicting none, though for electrons only narrowly without the gaps of over 5 eV, but those between two metals on one substrate didn't: they were 0.44 eV off against 0.38, though 70% of those measured at 0.2 eV or more had the right sign. The works were compared with those of 62 pairs, mostly from liquid drops on ceramics or glass and then raised by 28% (the median by which the solid metals' calculated surface energies exceed their liquids' measured surface tensions), and were 0.76 J/m² too high on average, most of all on nitrides, SiC and diamond, and their differences were worse than predicting none (1.04 against 0.54 J/m²). The dipole is unchecked. Where two metals' barriers were calculated to differ by 0.65 eV or more, the measured difference was typically a third of that, so a ranking of metals is the calculation's, and may not hold in real contacts. The 25 electron barriers that were calculated at 0.6 eV or less, with 1.5 eV or more for holes, were 0.5 eV too low on average. About a fifth of the library was added after this comparison: most of its magnets, ordered alloys and semimetals, every crystal of over 24 atoms, and those with Pr, Nd or a noble gas. Eleven electron barriers with those metals, seven of them Cr's, were then 0.77 eV off, or 0.43 without Cr on BN, which was 2.2 eV too low. Three more were stopped unfinished.", "properties": {"electron barrier": {"bar": "missed, with an error in a change of substrate of 0.63 eV, against a bar of 0.40 and 1.31 for predicting no change", "least_change_taken_as_resolved": "0.65 eV"}, "hole barrier": {"bar": "missed, with an error in a change of substrate of 0.80 eV, against a bar of 0.40 and 1.71 for predicting no change", "least_change_taken_as_resolved": "0.8 eV"}}, "failed": {"a barrier's change between two metals on one substrate": "an error of 0.44 eV, against a bar of 0.40 and 0.38 for predicting no change", "work of separation": "an error in a change of 1.04 J/m², against a bar of 0.45 and 0.54 for predicting no change"}}, "known_limit": "Against measurements of liquid metals on crystals with a gap, this method's works of separation did worse than predicting no change. They are those of ideal, clean faces, and can be many times the measured ones, above all on diamond, SiC and nitrides. Our DFT code often warns that a k-mesh, which is shifted off Γ, lacks the crystal's symmetry. For 107 bulk crystals with that warning, the HSE06 gaps were within 0.1 eV of VASP's. Its effect on the slabs is untested.", "warnings": ["Nothing tests how far the two crystals would react in time, or whether this interface could be grown. Other faces, endings or oxygen contents can give very different values."], "caution": "Some of these results are doubtful; see the notes after them.", "substrate": {"formula": "Ga2O3", "space_group": "R-3c", "lattice_lengths_A": [4.985, 4.985, 13.421], "face": "(01-12)", "cells_in_the_ending": 1, "outer_planes_before_relaxing": "O₂, Ga₂ at 0.3 Å, O₂ at 1.1 Å, Ga₂ at 1.9 Å", "on_the_relaxed_bare_face": "each element's outermost atom lies at a depth of 0.0 Å for O and 0.4 Å for Ga", "hse06_gap_eV": 4.63, "r2scan_rvv10_gap_without_spin_orbit_coupling_eV": 3.53, "spin_orbit_coupling_included": true, "bare_ionisation_energy_eV": 8.14, "bare_electron_affinity_eV": 3.51}, "film": {"formula": "Ni3Sn4", "space_group": "C2/m", "lattice_lengths_A": [12.135, 4.041, 5.201], "face": "(100)", "cells_in_the_ending": 1, "outer_planes_before_relaxing": "Ni, Sn at 0.8 Å, Sn at 2.0 Å, Ni at 2.5 Å", "on_the_relaxed_bare_face": "each element's outermost atom lies at a depth of 0.0 Å for Ni and 0.4 Å for Sn", "note": "The lattice lengths are the unstrained crystal's, and the bare levels the strained film's.", "bare_work_function_eV": 4.36}, "fit": "4 cells of Ni₃Sn₄(100) on 3 of Ga₂O₃(01-12), with [001] along [2-1-10], in 79.6 Å² and 206 atoms; the film is strained by −1.3% and −4.1% in the plane and +2.5% along its normal", "values": {"electron_barrier_eV": 1.03, "hole_barrier_eV": 3.6, "work_of_separation_J_per_m2": 1.04, "shortest_distance_across_A": 1.98, "interface_dipole_eV": -0.18}, "standard_errors": {}, "definitions": {"electron_barrier_eV": "The substrate's conduction edge less the Fermi level.", "hole_barrier_eV": "The Fermi level less the substrate's valence edge.", "work_of_separation_J_per_m2": "The energy to part the interface into two relaxed slabs, with the film still strained.", "shortest_distance_across_A": "The shortest distance between an atom of the substrate and one of the film.", "interface_dipole_eV": "How far joining raises the film's levels against the substrate's, from where a common vacuum level puts them."}, "search": ["the learned potential PET-MAD, with D3's dispersion, relaxed 48 placings of 3 pairs of endings, and has a work of separation of 1.71 J/m² for this one, against its own bare slabs", "Ga₂O₃ ends, before relaxing and in one cell of its face, in O₂, Ga₂ at 0.3 Å, O₂ at 1.1 Å, Ga₂ at 1.9 Å", "Ni₃Sn₄ ends, before relaxing and in one cell of its face, in Ni, Sn at 0.8 Å, Sn at 2.0 Å, Ni at 2.5 Å"], "other_endings": ["with Ni₃Sn₄ ending in Sn, Ni at 0.8 Å, Sn at 1.7 Å, Sn at 2.9 Å, the search's own cells rank 0.51 J/m² behind in the same DFT, and that pair was taken no further", "with Ni₃Sn₄ ending in Sn, Ni at 0.5 Å, Ni at 1.3 Å, Sn at 1.8 Å, the search's own cells rank 0.53 J/m² behind in the same DFT, and that pair was taken no further"], "bonding": "shortest distance across 1.98 Å (Ni–O, the film's atom first); contacts within 1.17 times their covalent radii and 0.7 Å of both atoms' shortest: Ni–O 6.3 per nm² at 1.98–2.17 Å, Sn–O 2.5 per nm² at 2.27–2.37 Å, Ni–Ga 6.3 per nm² at 2.34–2.64 Å, Sn–Ga 3.8 per nm² at 2.83–2.95 Å", "structure": {"cell_A": [[4.985, 0.0, 0.0], [0.0, 15.959, 0.0], [0.0, 0.0, 43.2]], "symbols": "O O Ga Ga O O Ga Ga O O O O Ga Ga O O Ga Ga O O O O Ga Ga O O Ga Ga O O O O Ga Ga O O Ga Ga O O O O Ga Ga O O Ga Ga O O O O Ga Ga O O Ga Ga O O O O Ga Ga O O Ga Ga O O O O Ga Ga O O Ga Ga O O O O Ga Ga O O Ga Ga O O O O Ga Ga O O Ga Ga O O O O Ga Ga O O Ga Ga O O O O Ga Ga O O Ga Ga O O O O Ga Ga O O Ga Ga O O O O Ga Ga O O Ga Ga O O O O Ga Ga O O Ga Ga O O Sn Sn Ni Ni Sn Sn Ni Sn Sn Ni Ni Sn Sn Ni Sn Sn Ni Ni Sn Sn Ni Sn Sn Ni Ni Sn Sn Ni Sn Sn Ni Ni Sn Sn Ni Sn Sn Ni Ni Sn Sn Ni Sn Sn Ni Ni Sn Sn Ni Sn Sn Ni Ni Sn Sn Ni", "substrate_atoms": 150, "positions_from_the_learned_potential_A": [[0.73, 3.52, 7.1], [1.76, 0.87, 7.1], [2.32, 2.64, 7.53], [0.18, 5.3, 7.53], [4.03, 1.43, 8.09], [3.45, 4.09, 8.09], [4.94, 2.93, 8.9], [2.54, 0.27, 8.9], [1.71, 2.19, 9.33], [0.78, 4.85, 9.33], [3.26, 0.43, 10.69], [4.22, 3.09, 10.69], [0.0, 4.99, 11.06], [2.49, 2.33, 11.06], [1.51, 3.79, 11.82], [0.98, 1.13, 11.82], [2.49, 5.26, 12.58], [4.99, 2.6, 12.58], [4.23, 4.5, 12.92], [3.25, 1.84, 12.92], [0.76, 2.76, 14.35], [1.74, 0.1, 14.35], [2.49, 2.0, 14.68], [4.99, 4.66, 14.68], [4.01, 0.81, 15.45], [3.47, 3.47, 15.45], [4.99, 2.28, 16.21], [2.49, 4.94, 16.21], [1.74, 1.52, 16.55], [0.76, 4.18, 16.55], [3.25, 5.1, 17.98], [4.23, 2.44, 17.98], [4.99, 4.33, 18.31], [2.49, 1.67, 18.31], [1.51, 3.13, 19.09], [0.98, 0.47, 19.11], [2.5, 4.6, 19.8], [0.0, 1.95, 19.82], [4.22, 3.83, 20.19], [3.26, 1.2, 20.18], [0.78, 2.14, 21.63], [1.76, 4.76, 21.58], [2.53, 1.33, 21.93], [0.04, 4.01, 21.9], [4.05, 0.22, 22.68], [3.46, 2.82, 22.8], [0.13, 1.66, 23.46], [2.46, 4.38, 23.42], [1.84, 0.93, 23.87], [0.77, 3.59, 23.86], [0.73, 8.84, 7.1], [1.76, 6.18, 7.1], [2.32, 7.96, 7.53], [0.18, 10.62, 7.53], [4.03, 6.75, 8.09], [3.45, 9.41, 8.09], [4.94, 8.25, 8.9], [2.54, 5.59, 8.9], [1.71, 7.51, 9.33], [0.78, 10.17, 9.33], [3.26, 5.75, 10.69], [4.22, 8.41, 10.69], [0.0, 10.3, 11.06], [2.49, 7.65, 11.06], [1.51, 9.11, 11.82], [0.98, 6.45, 11.82], [2.49, 10.58, 12.58], [4.99, 7.92, 12.58], [4.23, 9.82, 12.92], [3.25, 7.16, 12.92], [0.76, 8.08, 14.35], [1.74, 5.42, 14.35], [2.49, 7.32, 14.68], [4.99, 9.98, 14.68], [4.01, 6.13, 15.45], [3.47, 8.79, 15.45], [4.99, 7.6, 16.21], [2.49, 10.26, 16.21], [1.74, 6.84, 16.55], [0.76, 9.5, 16.55], [3.25, 10.42, 17.98], [4.23, 7.76, 17.98], [4.99, 9.65, 18.31], [2.49, 6.99, 18.31], [1.51, 8.45, 19.1], [0.98, 5.79, 19.09], [2.48, 9.94, 19.83], [0.0, 7.28, 19.82], [4.21, 9.17, 20.18], [3.26, 6.51, 20.16], [0.74, 7.42, 21.62], [1.7, 10.05, 21.62], [2.51, 6.7, 21.87], [4.92, 9.31, 21.93], [4.05, 5.46, 22.61], [3.45, 8.17, 22.66], [0.09, 6.88, 23.47], [2.33, 9.52, 23.41], [1.87, 6.2, 23.76], [0.72, 8.71, 23.92], [0.73, 14.16, 7.1], [1.76, 11.5, 7.1], [2.32, 13.28, 7.53], [0.18, 15.94, 7.53], [4.03, 12.07, 8.09], [3.45, 14.73, 8.09], [4.94, 13.57, 8.9], [2.54, 10.91, 8.9], [1.71, 12.83, 9.33], [0.78, 15.49, 9.33], [3.26, 11.07, 10.69], [4.22, 13.73, 10.69], [0.0, 15.62, 11.06], [2.49, 12.97, 11.06], [1.51, 14.43, 11.82], [0.98, 11.77, 11.82], [2.49, 15.9, 12.58], [4.99, 13.24, 12.58], [4.23, 15.14, 12.92], [3.25, 12.48, 12.92], [0.76, 13.4, 14.35], [1.74, 10.74, 14.35], [2.49, 12.64, 14.68], [4.99, 15.3, 14.68], [4.01, 11.45, 15.45], [3.47, 14.11, 15.45], [4.99, 12.92, 16.21], [2.49, 15.58, 16.21], [1.74, 12.16, 16.55], [0.76, 14.82, 16.55], [3.25, 15.74, 17.98], [4.23, 13.08, 17.98], [4.99, 14.97, 18.31], [2.49, 12.31, 18.31], [1.52, 13.77, 19.1], [0.98, 11.12, 19.1], [2.49, 15.25, 19.84], [4.98, 12.59, 19.84], [4.22, 14.48, 20.2], [3.26, 11.81, 20.23], [0.77, 12.74, 21.61], [1.74, 15.43, 21.63], [2.51, 11.99, 21.98], [4.96, 14.68, 21.94], [4.06, 10.8, 22.82], [3.45, 13.47, 22.76], [0.1, 12.33, 23.44], [2.39, 15.0, 23.53], [1.8, 11.47, 23.8], [0.65, 14.22, 23.79], [4.09, 4.51, 36.1], [1.91, 2.51, 35.13], [4.45, 2.51, 34.34], [3.01, 4.51, 33.58], [0.54, 4.51, 33.09], [3.28, 2.51, 31.94], [1.96, 4.5, 31.02], [0.61, 6.49, 30.12], [3.34, 4.55, 28.96], [0.85, 4.52, 28.42], [4.37, 6.51, 27.48], [1.95, 2.57, 27.04], [4.53, 4.34, 25.7], [3.14, 2.3, 24.88], [4.09, 8.5, 36.1], [1.91, 6.5, 35.13], [4.45, 6.5, 34.34], [3.01, 8.5, 33.58], [0.54, 8.5, 33.09], [3.28, 6.5, 31.94], [1.96, 8.49, 31.02], [0.62, 10.46, 30.16], [3.36, 8.42, 28.99], [0.86, 8.46, 28.41], [4.45, 10.41, 27.71], [1.85, 6.49, 27.06], [4.43, 8.63, 25.77], [3.31, 6.45, 25.1], [4.09, 12.49, 36.1], [1.91, 10.49, 35.13], [4.45, 10.49, 34.34], [3.01, 12.49, 33.58], [0.54, 12.49, 33.09], [3.28, 10.49, 31.94], [1.96, 12.48, 31.02], [0.64, 14.5, 30.14], [3.43, 12.5, 29.02], [0.98, 12.46, 28.49], [4.58, 14.5, 27.74], [1.96, 10.42, 27.1], [4.8, 12.4, 26.25], [3.28, 10.83, 25.05], [4.09, 0.52, 36.1], [1.91, 14.48, 35.13], [4.45, 14.48, 34.34], [3.01, 0.52, 33.58], [0.54, 0.52, 33.09], [3.28, 14.48, 31.94], [1.96, 0.51, 31.02], [0.62, 2.52, 30.14], [3.41, 0.53, 29.0], [0.95, 0.55, 28.38], [4.44, 2.58, 27.68], [2.12, 14.5, 26.88], [4.64, 0.63, 26.09], [4.05, 14.44, 25.13]], "relaxed_positions_A": [[0.73, 3.52, 7.1], [1.76, 0.87, 7.1], [2.32, 2.64, 7.53], [0.18, 5.3, 7.53], [4.03, 1.43, 8.09], [3.45, 4.09, 8.09], [4.94, 2.93, 8.9], [2.54, 0.27, 8.9], [1.71, 2.19, 9.33], [0.78, 4.85, 9.33], [3.26, 0.43, 10.69], [4.22, 3.09, 10.69], [0.0, 4.99, 11.06], [2.49, 2.33, 11.06], [1.51, 3.79, 11.82], [0.98, 1.13, 11.82], [2.49, 5.26, 12.58], [4.99, 2.6, 12.58], [4.23, 4.5, 12.92], [3.25, 1.84, 12.92], [0.76, 2.76, 14.35], [1.74, 0.1, 14.35], [2.49, 2.0, 14.68], [4.99, 4.66, 14.68], [4.01, 0.81, 15.45], [3.47, 3.47, 15.45], [4.99, 2.28, 16.21], [2.49, 4.94, 16.21], [1.74, 1.52, 16.55], [0.76, 4.18, 16.55], [3.25, 5.1, 17.98], [4.23, 2.44, 17.98], [4.99, 4.33, 18.31], [2.49, 1.67, 18.31], [1.51, 3.14, 19.07], [0.98, 0.48, 19.08], [2.5, 4.61, 19.82], [0.01, 1.95, 19.84], [4.23, 3.83, 20.17], [3.25, 1.2, 20.17], [0.79, 2.15, 21.6], [1.75, 4.78, 21.56], [2.54, 1.32, 21.94], [0.04, 4.01, 21.91], [4.06, 0.25, 22.65], [3.46, 2.84, 22.79], [0.13, 1.67, 23.46], [2.47, 4.4, 23.42], [1.86, 0.95, 23.84], [0.76, 3.61, 23.83], [0.73, 8.84, 7.1], [1.76, 6.18, 7.1], [2.32, 7.96, 7.53], [0.18, 10.62, 7.53], [4.03, 6.75, 8.09], [3.45, 9.41, 8.09], [4.94, 8.25, 8.9], [2.54, 5.59, 8.9], [1.71, 7.51, 9.33], [0.78, 10.17, 9.33], [3.26, 5.75, 10.69], [4.22, 8.41, 10.69], [0.0, 10.3, 11.06], [2.49, 7.65, 11.06], [1.51, 9.11, 11.82], [0.98, 6.45, 11.82], [2.49, 10.58, 12.58], [4.99, 7.92, 12.58], [4.23, 9.82, 12.92], [3.25, 7.16, 12.92], [0.76, 8.08, 14.35], [1.74, 5.42, 14.35], [2.49, 7.32, 14.68], [4.99, 9.98, 14.68], [4.01, 6.13, 15.45], [3.47, 8.79, 15.45], [4.99, 7.6, 16.21], [2.49, 10.26, 16.21], [1.74, 6.84, 16.55], [0.76, 9.5, 16.55], [3.25, 10.42, 17.98], [4.23, 7.76, 17.98], [4.99, 9.65, 18.31], [2.49, 6.99, 18.31], [1.51, 8.46, 19.08], [0.98, 5.8, 19.07], [2.48, 9.94, 19.84], [0.01, 7.28, 19.84], [4.22, 9.18, 20.17], [3.26, 6.52, 20.14], [0.75, 7.43, 21.61], [1.7, 10.07, 21.6], [2.52, 6.7, 21.89], [4.93, 9.31, 21.94], [4.04, 5.47, 22.59], [3.44, 8.19, 22.63], [0.09, 6.87, 23.5], [2.35, 9.54, 23.41], [1.89, 6.21, 23.75], [0.71, 8.76, 23.89], [0.73, 14.16, 7.1], [1.76, 11.5, 7.1], [2.32, 13.28, 7.53], [0.18, 15.94, 7.53], [4.03, 12.07, 8.09], [3.45, 14.73, 8.09], [4.94, 13.57, 8.9], [2.54, 10.91, 8.9], [1.71, 12.83, 9.33], [0.78, 15.49, 9.33], [3.26, 11.07, 10.69], [4.22, 13.73, 10.69], [0.0, 15.62, 11.06], [2.49, 12.97, 11.06], [1.51, 14.43, 11.82], [0.98, 11.77, 11.82], [2.49, 15.9, 12.58], [4.99, 13.24, 12.58], [4.23, 15.14, 12.92], [3.25, 12.48, 12.92], [0.76, 13.4, 14.35], [1.74, 10.74, 14.35], [2.49, 12.64, 14.68], [4.99, 15.3, 14.68], [4.01, 11.45, 15.45], [3.47, 14.11, 15.45], [4.99, 12.92, 16.21], [2.49, 15.58, 16.21], [1.74, 12.16, 16.55], [0.76, 14.82, 16.55], [3.25, 15.74, 17.98], [4.23, 13.08, 17.98], [4.99, 14.97, 18.31], [2.49, 12.31, 18.31], [1.51, 13.78, 19.08], [0.98, 11.12, 19.08], [2.49, 15.25, 19.85], [4.98, 12.59, 19.85], [4.23, 14.49, 20.17], [3.25, 11.82, 20.19], [0.77, 12.75, 21.59], [1.74, 15.43, 21.62], [2.5, 11.99, 21.97], [4.96, 14.69, 21.94], [4.04, 10.82, 22.75], [3.44, 13.48, 22.7], [0.06, 12.33, 23.42], [2.39, 14.97, 23.59], [1.78, 11.49, 23.8], [0.62, 14.23, 23.77], [4.04, 4.51, 36.12], [1.86, 2.52, 35.16], [4.4, 2.52, 34.36], [2.96, 4.51, 33.61], [0.49, 4.51, 33.12], [3.23, 2.51, 31.96], [1.91, 4.51, 31.05], [0.57, 6.49, 30.14], [3.31, 4.57, 28.99], [0.82, 4.54, 28.39], [4.35, 6.52, 27.49], [1.96, 2.57, 27.07], [4.52, 4.33, 25.73], [3.12, 2.28, 24.86], [4.04, 8.5, 36.12], [1.86, 6.51, 35.16], [4.4, 6.51, 34.36], [2.96, 8.5, 33.61], [0.49, 8.5, 33.12], [3.23, 6.5, 31.96], [1.91, 8.5, 31.05], [0.55, 10.47, 30.2], [3.33, 8.42, 29.03], [0.82, 8.46, 28.45], [4.4, 10.41, 27.68], [1.82, 6.52, 27.05], [4.37, 8.67, 25.74], [3.34, 6.46, 25.15], [4.04, 12.49, 36.12], [1.86, 10.49, 35.16], [4.4, 10.5, 34.36], [2.96, 12.49, 33.61], [0.49, 12.49, 33.12], [3.23, 10.49, 31.96], [1.91, 12.49, 31.05], [0.59, 14.51, 30.19], [3.4, 12.53, 29.04], [0.94, 12.47, 28.53], [4.57, 14.51, 27.76], [1.93, 10.41, 27.2], [4.85, 12.4, 26.25], [3.14, 10.93, 25.12], [4.04, 0.52, 36.12], [1.86, 14.48, 35.16], [4.4, 14.48, 34.36], [2.96, 0.52, 33.61], [0.49, 0.52, 33.12], [3.23, 14.48, 31.96], [1.91, 0.52, 31.05], [0.57, 2.53, 30.17], [3.38, 0.52, 29.03], [0.94, 0.55, 28.4], [4.43, 2.58, 27.74], [2.11, 14.52, 26.87], [4.68, 0.66, 26.1], [4.07, 14.46, 25.17]], "largest_force_eV_per_A": 0.038}, "notes_on_the_results": {"warnings": ["Alone, the slab of Ni₃Sn₄ has rearranged, moving an atom of Ni by 2.6 Å. Its bare levels are that slab's, and the work is measured against it.", "The joined cell is the search's own, and wasn't started again from the lower bare film, so it may not be the lowest. A lower one would have a higher work, and could have another line-up and dipole.", "The comparison with measurements had each search's own bare slabs and joined cell, so it doesn't test a work that is found this way."]}, "run_times": ["structure search with the learned potential PET-MAD and D3 (206 atoms): 981 s on 16 vCPUs (AMD EPYC).", "r²SCAN+rVV10 potentials and edges of a bulk crystal in our DFT code (10 atoms): 5 s on 16 vCPUs (AMD EPYC).", "HSE06 band edges of a bulk crystal in our DFT code (10 atoms): 7 s on 16 vCPUs (AMD EPYC).", "r²SCAN+rVV10 relaxation of a slab in our DFT code, 7 runs (56 to 206 atoms): 105 to 3,260 s each on 16 vCPUs (AMD EPYC, Intel Xeon).", "r²SCAN+rVV10 single point of a slab in our DFT code, 3 runs (206 atoms): 237 to 444 s each on 60 vCPUs (AMD EPYC, Intel Xeon).", "r²SCAN+rVV10 single point of a slab in our DFT code, 4 runs (56 to 150 atoms): 48 to 152 s each on 16 vCPUs (AMD EPYC, Intel Xeon).", "r²SCAN+rVV10 relaxation of the film that starts from the table's slab in our DFT code (56 atoms): 262 s on 16 vCPUs (Intel Xeon).", "r²SCAN+rVV10 single point of the film that starts from the table's slab in our DFT code (56 atoms): 176 s on 16 vCPUs (Intel Xeon).", "HSE06 band edges of Ga₂O₃, at listed points and over the zone, in our DFT code (10 atoms): 16 s on 16 vCPUs (Intel Xeon)."]}